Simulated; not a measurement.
{"formula": "Sr3ZrF10", "space_group": "Cmcm", "property": "infrared spectrum", "method": {"name": "r²SCAN, from the harmonic vibrations at Γ and the Born charges", "program": "dft", "known_error": "In our tests of r²SCAN on 200 measured infrared and Raman lines of 41 crystals, half of the frequencies were within 1.6% and nine in ten within 7%, soft ones worst, but no intensity was compared with a measurement."}, "notes": ["By symmetry, the optical modes are 12Ag + 12B1g + 8B2g + 10B3g, seen in Raman spectra alone; 10B1u + 12B2u + 10B3u, seen in infrared spectra alone; and 7Au, seen in neither.", "Only a few kinds of bond are examined in naming a mode's motion, so it may also stretch others.", "The lines are at their harmonic, transverse frequencies, and a negative one is imaginary. Stability away from Γ wasn't calculated. Intensities are areas, averaged over directions and for a mole of the formula as it's written. A relative one has the largest as 100, and is null where symmetry forbids the line. Brackets give the direction of the field that is absorbed. Only the main shares of the kinetic energy are given.", "The remaining notes are on the crystal's structure and ground state.", "The gap of a halide in r²SCAN is typically 25 to 35% too narrow, by our tests."], "caution": "Some of these results are doubtful; see the notes after them.", "structure": {"cell": {"a": 10.435, "b": 12.661, "c": 5.857}, "sites": [["Sr", "4c", 0, 0.1083, 0.25], ["Sr", "8g", 0.2162, 0.3911, 0.25], ["Zr", "4c", 0, 0.6822, 0.25], ["F", "8e", 0.1367, 0, 0], ["F", "8f", 0, 0.3989, 0.0486], ["F", "8g", 0.1693, 0.5924, 0.25], ["F", "16h", 0.1222, 0.2248, 0.5304]], "relaxed_in": "r²SCAN", "starting_structure": "a guess, made by putting other elements into another crystal's structure, and relaxing or resizing it with learned potentials"}, "values": {"infrared_active_lines": 32, "strongest_line_cm-1": null, "as_calculated_for_the_unstable_structure": {"strongest_line_cm-1": 466, "its_intensity_km_per_mol": 520, "total_intensity_km_per_mol": 3686, "highest_polar_longitudinal_frequency_cm-1": 597, "lines": [{"frequency_cm-1": -56, "symmetry": "B2g", "relative_intensity": null, "raman_active": true, "kinetic_energy": "F 53%, Sr 47%"}, {"frequency_cm-1": -50, "symmetry": "B1u (∥ c)", "relative_intensity": 5, "raman_active": false, "kinetic_energy": "F 98%", "motion": "turns ZrF₈ groups"}, {"frequency_cm-1": 2, "symmetry": "Au", "relative_intensity": null, "raman_active": false, "kinetic_energy": "F 61%, Sr 39%"}, {"frequency_cm-1": 57, "symmetry": "B3g", "relative_intensity": null, "raman_active": true, "kinetic_energy": "F 53%, Sr 31%, Zr 16%", "motion": "shifts ZrF₈ groups"}, {"frequency_cm-1": 65, "symmetry": "B1g", "relative_intensity": null, "raman_active": true, "kinetic_energy": "Sr 76%, F 16%"}, {"frequency_cm-1": 86, "symmetry": "B1u (∥ c)", "relative_intensity": 35, "raman_active": false, "kinetic_energy": "Sr 56%, F 35%"}, {"frequency_cm-1": 93, "symmetry": "B3u (∥ a)", "relative_intensity": 1, "raman_active": false, "kinetic_energy": "Sr 68%, F 23%"}, {"frequency_cm-1": 95, "symmetry": "Au", "relative_intensity": null, "raman_active": false, "kinetic_energy": "F 99%", "motion": "bends ZrF₈ groups"}, {"frequency_cm-1": 101, "symmetry": "Ag", "relative_intensity": null, "raman_active": true, "kinetic_energy": "Zr 39%, Sr 38%, F 23%", "motion": "shifts ZrF₈ groups"}, {"frequency_cm-1": 103, "symmetry": "B3g", "relative_intensity": null, "raman_active": true, "kinetic_energy": "F 79%, Sr 15%", "motion": "turns ZrF₈ groups"}, {"frequency_cm-1": 105, "symmetry": "B1g", "relative_intensity": null, "raman_active": true, "kinetic_energy": "Sr 65%, F 33%"}, {"frequency_cm-1": 109, "symmetry": "B3g", "relative_intensity": null, "raman_active": true, "kinetic_energy": "Sr 53%, F 32%"}, {"frequency_cm-1": 112, "symmetry": "Ag", "relative_intensity": null, "raman_active": true, "kinetic_energy": "Sr 97%"}, {"frequency_cm-1": 117, "symmetry": "B2u (∥ b)", "relative_intensity": 0, "raman_active": false, "kinetic_energy": "Sr 91%"}, {"frequency_cm-1": 118, "symmetry": "B1g", "relative_intensity": null, "raman_active": true, "kinetic_energy": "Sr 87%"}, {"frequency_cm-1": 119, "symmetry": "B3u (∥ a)", "relative_intensity": 0, "raman_active": false, "kinetic_energy": "F 70%, Sr 30%", "motion": "turns ZrF₈ groups"}, {"frequency_cm-1": 124, "symmetry": "B2g", "relative_intensity": null, "raman_active": true, "kinetic_energy": "F 76%, Sr 24%"}, {"frequency_cm-1": 125, "symmetry": "B2u (∥ b)", "relative_intensity": 39, "raman_active": false, "kinetic_energy": "Sr 53%, F 31%, Zr 16%"}, {"frequency_cm-1": 131, "symmetry": "B2g", "relative_intensity": null, "raman_active": true, "kinetic_energy": "F 84%, Sr 16%"}, {"frequency_cm-1": 132, "symmetry": "B1u (∥ c)", "relative_intensity": 3, "raman_active": false, "kinetic_energy": "Sr 67%, F 29%"}, {"frequency_cm-1": 134, "symmetry": "Au", "relative_intensity": null, "raman_active": false, "kinetic_energy": "Sr 52%, F 48%"}, {"frequency_cm-1": 148, "symmetry": "B1g", "relative_intensity": null, "raman_active": true, "kinetic_energy": "Sr 44%, F 34%, Zr 22%"}, {"frequency_cm-1": 150, "symmetry": "B3u (∥ a)", "relative_intensity": 27, "raman_active": false, "kinetic_energy": "Sr 55%, F 35%"}, {"frequency_cm-1": 153, "symmetry": "Ag", "relative_intensity": null, "raman_active": true, "kinetic_energy": "Sr 62%, F 33%"}, {"frequency_cm-1": 163, "symmetry": "B1g", "relative_intensity": null, "raman_active": true, "kinetic_energy": "F 68%, Zr 24%"}, {"frequency_cm-1": 166, "symmetry": "B2u (∥ b)", "relative_intensity": 6, "raman_active": false, "kinetic_energy": "F 93%", "motion": "bends ZrF₈ groups"}, {"frequency_cm-1": 171, "symmetry": "B2u (∥ b)", "relative_intensity": 2, "raman_active": false, "kinetic_energy": "Sr 88%"}, {"frequency_cm-1": 178, "symmetry": "B3g", "relative_intensity": null, "raman_active": true, "kinetic_energy": "Sr 90%"}, {"frequency_cm-1": 182, "symmetry": "B3u (∥ a)", "relative_intensity": 22, "raman_active": false, "kinetic_energy": "Sr 76%, F 23%"}, {"frequency_cm-1": 185, "symmetry": "Ag", "relative_intensity": null, "raman_active": true, "kinetic_energy": "F 81%", "motion": "bends ZrF₈ groups"}, {"frequency_cm-1": 186, "symmetry": "B2g", "relative_intensity": null, "raman_active": true, "kinetic_energy": "F 89%"}, {"frequency_cm-1": 192, "symmetry": "Ag", "relative_intensity": null, "raman_active": true, "kinetic_energy": "Sr 75%, F 21%"}, {"frequency_cm-1": 196, "symmetry": "B1u (∥ c)", "relative_intensity": 51, "raman_active": false, "kinetic_energy": "F 82%, Sr 17%"}, {"frequency_cm-1": 210, "symmetry": "Au", "relative_intensity": null, "raman_active": false, "kinetic_energy": "F 92%", "motion": "bends ZrF₈ groups"}, {"frequency_cm-1": 227, "symmetry": "B1u (∥ c)", "relative_intensity": 11, "raman_active": false, "kinetic_energy": "F 94%", "motion": "bends ZrF₈ groups"}, {"frequency_cm-1": 227, "symmetry": "B2g", "relative_intensity": null, "raman_active": true, "kinetic_energy": "F 99%", "motion": "bends ZrF₈ groups"}, {"frequency_cm-1": 232, "symmetry": "B3u (∥ a)", "relative_intensity": 41, "raman_active": false, "kinetic_energy": "F 88%"}, {"frequency_cm-1": 235, "symmetry": "Au", "relative_intensity": null, "raman_active": false, "kinetic_energy": "F 100%"}, {"frequency_cm-1": 235, "symmetry": "B2u (∥ b)", "relative_intensity": 77, "raman_active": false, "kinetic_energy": "F 76%, Zr 20%"}, {"frequency_cm-1": 238, "symmetry": "B1g", "relative_intensity": null, "raman_active": true, "kinetic_energy": "F 91%"}, {"frequency_cm-1": 248, "symmetry": "B3u (∥ a)", "relative_intensity": 13, "raman_active": false, "kinetic_energy": "F 85%", "motion": "bends ZrF₈ groups"}, {"frequency_cm-1": 258, "symmetry": "B1u (∥ c)", "relative_intensity": 12, "raman_active": false, "kinetic_energy": "F 92%"}, {"frequency_cm-1": 263, "symmetry": "B1g", "relative_intensity": null, "raman_active": true, "kinetic_energy": "F 99%"}, {"frequency_cm-1": 264, "symmetry": "B2g", "relative_intensity": null, "raman_active": true, "kinetic_energy": "F 100%"}, {"frequency_cm-1": 272, "symmetry": "B3g", "relative_intensity": null, "raman_active": true, "kinetic_energy": "F 97%", "motion": "bends ZrF₈ groups"}, {"frequency_cm-1": 278, "symmetry": "Ag", "relative_intensity": null, "raman_active": true, "kinetic_energy": "F 79%, Zr 19%"}, {"frequency_cm-1": 281, "symmetry": "B3g", "relative_intensity": null, "raman_active": true, "kinetic_energy": "F 89%"}, {"frequency_cm-1": 288, "symmetry": "B2u (∥ b)", "relative_intensity": 9, "raman_active": false, "kinetic_energy": "F 73%, Zr 24%", "motion": "bends ZrF₈ groups"}, {"frequency_cm-1": 295, "symmetry": "Au", "relative_intensity": null, "raman_active": false, "kinetic_energy": "F 100%", "motion": "stretches Zr–F antisymmetrically"}, {"frequency_cm-1": 297, "symmetry": "B3g", "relative_intensity": null, "raman_active": true, "kinetic_energy": "F 93%", "motion": "bends ZrF₈ groups"}, {"frequency_cm-1": 299, "symmetry": "B1u (∥ c)", "relative_intensity": 35, "raman_active": false, "kinetic_energy": "F 77%, Zr 23%", "motion": "bends ZrF₈ groups"}, {"frequency_cm-1": 299, "symmetry": "B1g", "relative_intensity": null, "raman_active": true, "kinetic_energy": "F 95%"}, {"frequency_cm-1": 304, "symmetry": "B2u (∥ b)", "relative_intensity": 24, "raman_active": false, "kinetic_energy": "F 92%"}, {"frequency_cm-1": 308, "symmetry": "B1u (∥ c)", "relative_intensity": 0, "raman_active": false, "kinetic_energy": "F 84%", "motion": "bends ZrF₈ groups"}, {"frequency_cm-1": 309, "symmetry": "Ag", "relative_intensity": null, "raman_active": true, "kinetic_energy": "F 93%", "motion": "bends ZrF₈ groups"}, {"frequency_cm-1": 310, "symmetry": "B3u (∥ a)", "relative_intensity": 66, "raman_active": false, "kinetic_energy": "F 68%, Zr 30%", "motion": "bends ZrF₈ groups"}, {"frequency_cm-1": 314, "symmetry": "B2u (∥ b)", "relative_intensity": 19, "raman_active": false, "kinetic_energy": "F 98%", "motion": "bends ZrF₈ groups"}, {"frequency_cm-1": 320, "symmetry": "B1g", "relative_intensity": null, "raman_active": true, "kinetic_energy": "F 97%", "motion": "bends ZrF₈ groups"}, {"frequency_cm-1": 320, "symmetry": "B3g", "relative_intensity": null, "raman_active": true, "kinetic_energy": "F 77%, Zr 17%", "motion": "bends ZrF₈ groups"}, {"frequency_cm-1": 321, "symmetry": "B2g", "relative_intensity": null, "raman_active": true, "kinetic_energy": "F 100%"}, {"frequency_cm-1": 334, "symmetry": "B1g", "relative_intensity": null, "raman_active": true, "kinetic_energy": "F 92%", "motion": "bends ZrF₈ groups"}, {"frequency_cm-1": 351, "symmetry": "Ag", "relative_intensity": null, "raman_active": true, "kinetic_energy": "F 94%", "motion": "bends ZrF₈ groups"}, {"frequency_cm-1": 365, "symmetry": "B1u (∥ c)", "relative_intensity": 2, "raman_active": false, "kinetic_energy": "F 100%", "motion": "stretches Zr–F antisymmetrically"}, {"frequency_cm-1": 367, "symmetry": "B3u (∥ a)", "relative_intensity": 13, "raman_active": false, "kinetic_energy": "F 94%", "motion": "bends ZrF₈ groups"}, {"frequency_cm-1": 371, "symmetry": "B2g", "relative_intensity": null, "raman_active": true, "kinetic_energy": "F 100%", "motion": "bends ZrF₈ groups"}, {"frequency_cm-1": 375, "symmetry": "B3u (∥ a)", "relative_intensity": 13, "raman_active": false, "kinetic_energy": "F 97%", "motion": "stretches Zr–F antisymmetrically"}, {"frequency_cm-1": 375, "symmetry": "B2u (∥ b)", "relative_intensity": 3, "raman_active": false, "kinetic_energy": "F 99%", "motion": "bends ZrF₈ groups"}, {"frequency_cm-1": 377, "symmetry": "Au", "relative_intensity": null, "raman_active": false, "kinetic_energy": "F 100%", "motion": "bends ZrF₈ groups"}, {"frequency_cm-1": 380, "symmetry": "Ag", "relative_intensity": null, "raman_active": true, "kinetic_energy": "F 92%", "motion": "bends ZrF₈ groups"}, {"frequency_cm-1": 388, "symmetry": "B3g", "relative_intensity": null, "raman_active": true, "kinetic_energy": "F 99%", "motion": "stretches Zr–F antisymmetrically"}, {"frequency_cm-1": 398, "symmetry": "B1g", "relative_intensity": null, "raman_active": true, "kinetic_energy": "F 93%", "motion": "stretches Zr–F antisymmetrically"}, {"frequency_cm-1": 402, "symmetry": "Ag", "relative_intensity": null, "raman_active": true, "kinetic_energy": "F 93%", "motion": "stretches Zr–F antisymmetrically"}, {"frequency_cm-1": 418, "symmetry": "B2u (∥ b)", "relative_intensity": 17, "raman_active": false, "kinetic_energy": "F 92%", "motion": "stretches Zr–F antisymmetrically"}, {"frequency_cm-1": 442, "symmetry": "B3u (∥ a)", "relative_intensity": 37, "raman_active": false, "kinetic_energy": "F 83%, Zr 16%", "motion": "stretches Zr–F antisymmetrically"}, {"frequency_cm-1": 445, "symmetry": "B2u (∥ b)", "relative_intensity": 16, "raman_active": false, "kinetic_energy": "F 96%", "motion": "stretches Zr–F"}, {"frequency_cm-1": 450, "symmetry": "B1g", "relative_intensity": null, "raman_active": true, "kinetic_energy": "F 70%, Zr 29%", "motion": "stretches Zr–F antisymmetrically"}, {"frequency_cm-1": 454, "symmetry": "Ag", "relative_intensity": null, "raman_active": true, "kinetic_energy": "F 91%", "motion": "stretches Zr–F"}, {"frequency_cm-1": 466, "symmetry": "B1u (∥ c)", "relative_intensity": 100, "raman_active": false, "kinetic_energy": "F 74%, Zr 26%", "motion": "stretches Zr–F antisymmetrically"}, {"frequency_cm-1": 479, "symmetry": "B3g", "relative_intensity": null, "raman_active": true, "kinetic_energy": "F 71%, Zr 29%", "motion": "stretches Zr–F antisymmetrically"}, {"frequency_cm-1": 587, "symmetry": "Ag", "relative_intensity": null, "raman_active": true, "kinetic_energy": "F 96%", "motion": "stretches Zr–F"}, {"frequency_cm-1": 588, "symmetry": "B2u (∥ b)", "relative_intensity": 10, "raman_active": false, "kinetic_energy": "F 97%", "motion": "stretches Zr–F"}]}}, "ground_state": {"method": "r²SCAN", "program": "dft", "energy_above_hull_meV_per_atom": 2, "magnetic_order": "none"}, "notes_on_the_results": {"notes": ["No line or strength counts as a value, since the structure is unstable.", "The Born charges, as means over directions and each element's atoms, are 2.50 for Sr, 4.49 for Zr and −1.20 for F. A line's dipole needn't follow from the mean Born charges, since their principal values run from −1.81 to −0.72 for F.", "An imaginary frequency means that in r²SCAN the crystal would distort along that vibration. Moving the atoms along the vibration at 56i cm⁻¹ would lower the space group to C2/c."]}, "run_times": {"this_property": ["r²SCAN DFPT Γ-point phonons, permittivity and Born charges with their ground state (28 atoms, 32 k-points, further k-points of its own for the field's response): 96 s on 16 vCPUs (Intel Xeon)."]}}